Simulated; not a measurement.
{"formula": "Ta3AsS3", "space_group": "P6_3/m", "property": "orbital make-up of the electronic states", "method": {"name": "r²SCAN, with Löwdin's projections of the states", "program": "our DFT code", "known_error": "In our tests on 61 crystals, our DFT code and VASP agreed within 0.05 eV on a centre and 1 point on a share nine times in ten, but another choice of orbitals often changes a share by 10 to 60% of itself, and typically moves a centre by 0.1 eV, or by 0.3 for an early metal's d and 0.7 for a metal's p."}, "notes": ["Our DFT code projects the states on free atoms' orbitals, made orthogonal by Löwdin's method, and our own script averages over energy, so counts and shares are approximate.", "A shell's centre is the mean energy of the middle 80% of its filled states, over all its element's atoms, and its marks are the means around their 10% and 90% points. Its count includes its share of the bonds, so a formally empty shell has one too.", "Energies are from the Fermi level, and states are counted down to −17 eV. A shell may have gaps between its marks, so its centre is a mean and needn't be a level. Weight in a distant band can pull a mark far out, and the centre too.", "Densities of states are of both spins, and are converged to about 5%, except beside narrow peaks and in dips. Those at the Fermi level are averaged over about 0.1 eV, so beside a steep edge they take in its tail.", "The rest of the states lies in shells that aren't named, such as most elements' outer s, or in no orbital, as between the atoms. Most metals' empty p shells aren't projected on, so their neighbours' counts and shares take in part of that weight.", "These states are calculated without spin–orbit coupling, which would split Ta 5d."], "values": {"filled_shells": {"Ta 5d": {"electrons_per_atom": 4.0, "centre_eV": -3.24, "lower_mark_eV": null, "upper_mark_eV": -0.4}, "As 4s": {"electrons_per_atom": 1.5, "centre_eV": -12.17, "lower_mark_eV": -12.7, "upper_mark_eV": -8.9}, "As 4p": {"electrons_per_atom": 3.7, "centre_eV": -4.12, "lower_mark_eV": -6.8, "upper_mark_eV": -1.9}, "S 3p": {"electrons_per_atom": 4.4, "centre_eV": -4.59, "lower_mark_eV": -6.4, "upper_mark_eV": -2.4}}, "states_at_the_fermi_level_per_eV_per_atom": 0.37, "mean_states_per_eV_per_atom_in_ranges_from_the_fermi_level": {"−1.5 to 0 eV": 0.5, "−0.3 to 0 eV": 0.59, "0 to 0.3 eV": 0.31, "0 to 1.5 eV": 0.25}, "shares_at_the_fermi_level_percent": {"Ta 5d": 75, "S 3p": 15, "As 4p": 6, "the rest": 4}, "states_at_the_fermi_level_per_eV_per_atom_of_its_element": {"Ta 5d": 0.64, "As 4s": 0.004, "As 4p": 0.14, "S 3p": 0.13}}, "structure": {"cell": {"a": 9.602, "c": 3.494}, "sites": [["Ta", "6h", 0.4837, 0.1128, 0.25], ["As", "2c", "1/3", "2/3", 0.25], ["S", "6h", 0.3463, 0.2903, 0.25]], "relaxed_in": "r²SCAN", "starting_structure": "a guess, made by putting other elements into a structure that a learned potential had relaxed, and scaling its cell"}, "ground_state": {"method": "r²SCAN", "program": "our DFT code", "energy_above_hull_meV_per_atom": 58, "magnetic_order": "none"}, "notes_on_the_results": {"notes": ["Part of Ta 5d lies far down, among the s bands, which pull its lower mark down to −9.0 eV, so that isn't given as a value.", "Within 1.5 eV of the Fermi level the density of states, per eV and atom and averaged over about 0.1 eV, is highest (0.69) at −1.40 eV. It stays above half of that from −1.68 to −0.88 eV, which reaches beyond those 1.5 eV. Within 1.5 eV of the Fermi level it is lowest (0.15) at +1.15 eV."]}, "run_times": {"this_property": ["Our DFT code, r²SCAN single point with density of states (14 atoms, 250 k-points, 1,216-point k-mesh for the density of states): 22 s on 16 vCPUs (AMD EPYC)."]}}